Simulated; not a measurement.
{"material": "P6₃/mmc Tm(10-11) on R-3m BaNiF₆(11-20)", "family": "metals on semiconductors and insulators", "design": {"substrate": "BaNiF6", "film": "Tm", "fit": 1}, "method": "Our DFT code. r²SCAN+rVV10 with PAW at 480 eV and a dipole correction, on two stoichiometric slabs that meet at one interface, in vacuum. A metal's slab is about 12 Å thick, and another's about 18 to 22 Å, or less in the densest crystals. The learned potential PET-MAD, with D3, thins the strained film, relaxes each slab's far face, and searches the placings of a few stored endings. It moves a magnetic metal, and some other magnets, only as a whole, and those thin as a usual metal does. For up to three pairs of endings, DFT then relaxes up to 6 Å on each side of the interface, with the rest of the film rigid, and the same atoms of each slab alone. The values are those of the pair with the highest work of separation less the cost of its two cuts, which is the potential's less what the bare slabs gain in DFT. Band edges are the unstrained bulk crystals' in HSE06, plus spin–orbit shifts from r²SCAN in VASP where an element is as heavy as Cu (in a magnet, only with Se, Br, Te or I). They are lined up by the atoms' potentials in each slab's middle, and followed to the interface along any field there. Where a metal's carriers enter r²SCAN's own bands, they are read just behind the relaxed atoms. The crystals were relaxed once beforehand in VASP's r²SCAN+rVV10, and PET-MAD ranked their faces.", "check_against_measurements": {"summary": "The barriers were compared with published measurements on 249 pairs, whatever face was measured and with a pair's two barriers related by its measured gap, and were 0.45 eV off for electrons and 0.53 for holes (root mean square), with the largest misses on wide gaps. Their differences between two substrates under one metal beat predicting none, though for electrons only narrowly without the gaps of over 5 eV, but those between two metals on one substrate didn't: they were 0.44 eV off against 0.38, though 70% of those measured at 0.2 eV or more had the right sign. The works were compared with those of 62 pairs, mostly from liquid drops on ceramics or glass and then raised by 28% (the median by which the solid metals' calculated surface energies exceed their liquids' measured surface tensions), and were 0.76 J/m² too high on average, most of all on nitrides, SiC and diamond, and their differences were worse than predicting none (1.04 against 0.54 J/m²). The dipole is unchecked. Where two metals' barriers were calculated to differ by 0.65 eV or more, the measured difference was typically a third of that, so a ranking of metals is the calculation's, and may not hold in real contacts. The 25 electron barriers that were calculated at 0.6 eV or less, with 1.5 eV or more for holes, were 0.5 eV too low on average. About a fifth of the library was added after this comparison: most of its magnets, ordered alloys and semimetals, every crystal of over 24 atoms, and those with Pr, Nd or a noble gas. Eleven electron barriers with those metals, seven of them Cr's, were then 0.77 eV off, or 0.43 without Cr on BN, which was 2.2 eV too low. Three more were stopped unfinished.", "properties": {"electron barrier": {"bar": "missed, with an error in a change of substrate of 0.63 eV, against a bar of 0.40 and 1.31 for predicting no change", "least_change_taken_as_resolved": "0.65 eV"}, "hole barrier": {"bar": "missed, with an error in a change of substrate of 0.80 eV, against a bar of 0.40 and 1.71 for predicting no change", "least_change_taken_as_resolved": "0.8 eV"}}, "failed": {"a barrier's change between two metals on one substrate": "an error of 0.44 eV, against a bar of 0.40 and 0.38 for predicting no change", "work of separation": "an error in a change of 1.04 J/m², against a bar of 0.45 and 0.54 for predicting no change"}}, "known_limit": "Against measurements of liquid metals on crystals with a gap, this method's works of separation did worse than predicting no change. They are those of ideal, clean faces, and can be many times the measured ones, above all on diamond, SiC and nitrides. Where our DFT code holds a lanthanide's 4f shell in the core, it uses pslibrary's PAW files with an added f projector. That projector was set by agreement with VASP, so a repeat in VASP isn't wholly independent.", "no_result": "In the learned potential PET-MAD the two crystals' atoms mix at once, so the search found no abrupt interface.", "run_times": ["HSE06 band edges of a bulk crystal in our DFT code (8 atoms): 9 s on 16 vCPUs (AMD EPYC).", "r²SCAN+rVV10 potentials and edges of a bulk crystal in our DFT code (8 atoms): 6 s on 16 vCPUs (AMD EPYC)."]}